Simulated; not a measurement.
{"formula": "Na4GeS4", "space_group": "P-42_1c", "property": "band gap", "method": {"name": "HSE06, without phonons or spin–orbit coupling, but for the values that name the coupling", "program": "dft", "known_error": "In our tests on 150 semiconductors to which it gave 1 to 4 eV, HSE06 missed the measured gap by 0.3 eV on average, and was up to about 1 eV too narrow in ionic ones."}, "structure": {"cell": {"a": 7.698, "c": 6.86}, "sites": [["Na", "8e", 0.0919, 0.301, 0.4707], ["Ge", "2a", 0, 0, 0], ["S", "8e", 0.0879, 0.7754, 0.8194]], "relaxed_in": "r²SCAN", "starting_structure": "a guess, made by putting other elements into another crystal's structure, and relaxing or resizing it with learned potentials"}, "values": {"band_gap_eV": 3.55, "gap_type": "direct", "valence_top_at": "Γ", "conduction_bottom_at": "Γ", "least_direct_gap_eV": 3.55, "band_gap_with_spin_orbit_eV": 3.55}, "ground_state": {"method": "r²SCAN", "program": "dft", "energy_above_hull_meV_per_atom": 0, "band_gap_eV": 2.92, "magnetic_order": "none"}, "notes_on_the_results": {"notes": ["Spin–orbit coupling doesn't change the gap in r²SCAN on this structure, and so is taken not to change HSE06's."]}, "run_times": {"this_property": ["HSE06 single point with band energies (18 atoms, 36 k-points, bands at 3 k-points): 41 s on 16 vCPUs (Intel Xeon).", "r²SCAN+SOC single point with band energies (18 atoms, 36 k-points, with a search for the band edges over many further k-points): 92 s on 16 vCPUs (Intel Xeon).", "Together these used 35 vCPU-minutes.", "Of these, the runs added for a study of the band edges with spin–orbit coupling (methods run: r²SCAN+SOC) used 25 vCPU-minutes.", "A calculation may also rest on runs that weren't added for it."]}}